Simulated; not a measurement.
{"formula": "Ga(SO4)(OH)", "space_group": "C2/c", "property": "elastic stiffness", "method": {"name": "r²SCAN, from the stresses under small strains with the atoms relaxed, at 0 K", "program": "dft", "known_error": "In our tests of r²SCAN on semiconductors and insulators without moments, the bulk modulus was typically 6% from the measured one (167 crystals), and the shear modulus 4%, mostly too high (57)."}, "notes": ["The remaining notes are on the crystal's structure and ground state.", "The gap in r²SCAN is typically 20 to 30% too narrow, by our tests."], "caution": "Some of these results are doubtful; see the notes after them.", "structure": {"cell": {"a": 7.291, "b": 7.135, "c": 7.161, "beta": 119.4}, "sites": [["Ga", "4a", 0, 0, 0], ["H", "4e", 0, 0.2269, 0.25], ["S", "4e", 0, 0.6175, 0.25], ["O", "4e", 0, 0.0912, 0.25], ["O", "8f", 0.0025, 0.2645, 0.9207], ["O", "8f", 0.1836, 0.4919, 0.3407]], "relaxed_in": "r²SCAN", "starting_structure": "a guess, made by putting other elements into another crystal's structure, and relaxing or resizing it with learned potentials"}, "values": {"bulk_modulus_GPa": null, "shear_modulus_GPa": null, "young_modulus_GPa": null, "poisson_ratio": null, "elastically_stable": null, "elastic_constants_GPa": null, "density_g_per_cm3": 3.74}, "ground_state": {"method": "r²SCAN", "program": "dft", "energy_above_hull_meV_per_atom": 0, "magnetic_order": "none"}, "notes_on_the_results": {"notes": ["A strain of about 1% moves atoms by up to 0.19 Å, too far for the stresses to be taken as linear in it, so there are no reliable elastic constants. The crystal is very soft along that motion, or unstable. Atoms of the site H move furthest, one of them roughly along [201], under the strain ε₂ = −1%, ε₄ = +1.5% (x along a and y in the plane of a and b).", "A linear fit to the stresses all the same gives, in GPa, C₁₁ = 199, C₁₂ = 44.1, C₁₃ = 78.5, C₂₂ = 106, C₂₃ = 36.3, C₃₃ = 191, C₄₄ = 35.2, C₅₅ = 73.7, C₆₆ = 30.8, C₁₅ = 16.5, C₂₅ = −8.9, C₃₅ = −21.2, C₄₆ = 4.9 (atoms relaxed under strains of about 1%, x along a and y in the plane of a and b). Hill's mean of those gives a bulk modulus of 84.3 GPa and a shear modulus of 46.4 GPa. These numbers may be far off, and don't count as results."]}, "run_times": {"this_property": ["r²SCAN relaxation in a fixed cell for the elastic constants, 8 runs (16 atoms, 128 k-points): from 11 s (6 steps) to 39 s (9 steps) on 16 vCPUs, summing to 2.2 min."]}}